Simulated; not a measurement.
{"material": "amorphous Si₅₀Y₄₁Al₉ oxide", "family": "silicate, aluminate and oxynitride glasses", "design": {"Al": 9, "Mg": 0, "Sr": 0, "La": 0, "Y": 41, "Sc": 0, "Ta": 0, "Ti": 0, "nitrogen": 0}, "nominal_atomic_percent": {"Si": 18.18, "Y": 14.91, "Al": 3.27, "O": 63.64}, "method": "One small cell of this glass, which a learned potential quenched from the melt. r²SCAN in the DFT code relaxed the atoms without spin, in a cell whose volume the potential had set, and HSE06 was run on the result. A gap lies between a cell's highest filled and lowest empty levels at Γ, so tail and defect states count. The formation energy is from the elements' crystals and O₂ and N₂ molecules, with no correction. The quench is many orders of magnitude faster than any real melt's, and the glass has no hydrogen or pores, so a deposited film may be denser or lighter. This composition may crystallise or unmix when it is really melted.", "check_against_measurements": "None of these values has been checked against measurements.", "atoms_in_the_cell": {"Al": 3, "O": 49, "Si": 14, "Y": 11}, "shows_crystalline_order": false, "formation_energy_ev_per_atom": -3.282, "r2scan_gap_ev": 4.433, "hse06_gap_ev": 5.518, "relaxation": {"converged": true, "steps": 6, "energy_change_ev": -0.091, "largest_force_left_ev_per_angstrom": 0.038}, "structure_from_the_learned_potential": {"cubic_cell_side_angstrom": 10.122, "positions_angstrom": {"Al": [[8.237, 4.549, 1.882], [6.249, 9.289, 5.742], [9.48, 3.794, 8.876]], "O": [[6.528, 0.74, 4.729], [5.118, 9.981, 6.928], [4.12, 5.68, 6.864], [8.041, 3.598, 7.926], [2.553, 3.681, 6.849], [2.445, 0.94, 7.211], [9.932, 0.864, 1.29], [9.329, 2.161, 5.051], [5.361, 3.426, 6.456], [2.675, 2.068, 1.205], [1.651, 5.011, 0.547], [9.359, 3.566, 2.842], [3.856, 4.204, 2.674], [8.157, 7.627, 0.66], [1.982, 6.851, 8.821], [6.31, 5.849, 8.484], [5.968, 3.075, 3.833], [2.114, 7.99, 6.171], [6.248, 7.578, 2.223], [4.599, 7.787, 8.303], [7.257, 1.345, 2.304], [1.764, 7.452, 1.111], [1.47, 0.031, 9.491], [4.232, 3.725, 8.809], [2.572, 9.674, 2.258], [0.873, 4.186, 4.766], [0.384, 2.409, 9.256], [8.819, 7.809, 8.244], [1.25, 7.817, 3.642], [5.576, 5.757, 3.863], [9.056, 0.285, 8.885], [4.244, 0.309, 9.343], [2.184, 1.805, 3.636], [8.745, 4.564, 0.195], [7.76, 9.772, 6.671], [4.62, 1.02, 2.781], [4.142, 6.308, 0.391], [3.692, 7.359, 2.864], [9.984, 7.066, 5.724], [0.44, 9.85, 5.077], [10.082, 5.245, 8.046], [6.701, 9.318, 9.002], [8.51, 6.08, 2.641], [6.342, 1.724, 8.443], [8.251, 4.454, 5.252], [6.425, 7.32, 6.418], [8.467, 8.704, 3.206], [5.365, 8.467, 4.497], [6.447, 4.38, 1.654]], "Si": [[6.06, 1.493, 3.339], [0.828, 8.282, 5.168], [4.104, 4.028, 7.194], [3.043, 1.083, 2.441], [2.583, 6.301, 0.151], [5.566, 0.321, 8.422], [2.325, 8.117, 2.504], [5.319, 6.674, 7.414], [0.12, 0.827, 9.852], [9.451, 3.725, 4.491], [8.168, 9.291, 8.161], [5.404, 4.37, 2.993], [5.178, 7.297, 3.471], [7.95, 7.536, 2.287]], "Y": [[2.803, 9.078, 8.007], [1.418, 1.796, 5.655], [6.379, 3.74, 9.394], [1.837, 3.798, 2.443], [7.195, 2.358, 6.284], [1.625, 5.811, 6.688], [5.913, 7.471, 10.116], [9.933, 6.663, 9.857], [9.08, 0.594, 3.22], [2.723, 2.034, 9.111], [8.296, 6.09, 6.731]]}}, "structure_relaxed_by_dft": {"cubic_cell_side_angstrom": 10.122, "positions_angstrom": {"Al": [[8.225, 4.578, 1.914], [6.241, 9.306, 5.732], [9.497, 3.811, 8.92]], "O": [[6.542, 0.75, 4.719], [5.116, 9.991, 6.93], [4.141, 5.689, 6.885], [8.065, 3.561, 7.973], [2.592, 3.674, 6.843], [2.449, 0.941, 7.209], [9.918, 0.852, 1.274], [9.322, 2.155, 5.029], [5.424, 3.463, 6.485], [2.706, 2.042, 1.194], [1.653, 4.997, 0.512], [9.366, 3.591, 2.845], [3.833, 4.239, 2.642], [8.174, 7.658, 0.701], [1.986, 6.847, 8.807], [6.339, 5.855, 8.488], [5.919, 3.078, 3.82], [2.133, 7.971, 6.138], [6.232, 7.592, 2.233], [4.609, 7.787, 8.323], [7.237, 1.376, 2.288], [1.768, 7.439, 1.099], [1.46, 0.01, 9.477], [4.258, 3.7, 8.803], [2.541, 9.664, 2.262], [0.878, 4.179, 4.776], [0.4, 2.41, 9.265], [8.821, 7.82, 8.239], [1.215, 7.78, 3.622], [5.555, 5.758, 3.866], [9.053, 0.307, 8.862], [4.243, 0.295, 9.343], [2.186, 1.805, 3.614], [8.757, 4.614, 0.224], [7.764, 9.779, 6.659], [4.621, 0.99, 2.786], [4.141, 6.291, 0.378], [3.671, 7.336, 2.878], [9.991, 7.059, 5.719], [0.465, 9.837, 5.067], [10.072, 5.251, 8.044], [6.701, 9.319, 8.996], [8.47, 6.094, 2.703], [6.338, 1.719, 8.443], [8.264, 4.446, 5.27], [6.432, 7.346, 6.433], [8.419, 8.702, 3.271], [5.323, 8.472, 4.506], [6.436, 4.397, 1.659]], "Si": [[6.054, 1.498, 3.34], [0.839, 8.271, 5.15], [4.139, 4.034, 7.196], [3.047, 1.06, 2.44], [2.584, 6.289, 0.132], [5.563, 0.312, 8.424], [2.309, 8.1, 2.5], [5.34, 6.688, 7.431], [0.121, 0.822, 9.843], [9.461, 3.72, 4.492], [8.16, 9.3, 8.154], [5.375, 4.379, 2.988], [5.166, 7.3, 3.478], [7.93, 7.555, 2.314]], "Y": [[2.809, 9.079, 7.981], [1.432, 1.783, 5.634], [6.384, 3.72, 9.403], [1.823, 3.76, 2.398], [7.216, 2.325, 6.311], [1.641, 5.802, 6.681], [5.91, 7.481, 0.001], [9.916, 6.706, 9.843], [9.058, 0.596, 3.207], [2.735, 2.015, 9.091], [8.292, 6.102, 6.704]]}}, "run_times": ["a learned potential's quench at 7 K/ps in LAMMPS, 4 melts to a run, 4 runs (396 to 399 atoms): 3,747 to 5,920 s each on 4 vCPUs (AMD EPYC).", "a learned potential's quench of 6 small cells in LAMMPS (80 atoms): 313 s on 4 vCPUs (AMD EPYC).", "r²SCAN relaxation, 6 runs (77 to 80 atoms): 24 to 135 s each on 16 vCPUs (Intel Xeon).", "r²SCAN single point, 6 runs (77 to 80 atoms): 5 to 13 s each on 16 vCPUs (Intel Xeon).", "HSE06 single point, 6 runs (77 to 80 atoms): 16 to 34 s each on 16 vCPUs (Intel Xeon)."]}